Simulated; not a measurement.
{"formula": "Fr5NpO6", "space_group": "C2/m", "property": "effective masses", "method": {"name": "r²SCAN+rVV10 without spin–orbit coupling or phonons, as the bare bands' conductivity masses, averaged over each edge's carriers at 300 K", "program": "The DFT code and BoltzTraP2 26.3.1"}, "notes": ["A carrier's mass is the harmonic mean over directions.", "The distance to the next band is the least at one k-point, among the states within 0.1 eV of the edge.", "A density-of-states mass gives the effective density of states at 300 K, and can lie under the conductivity mass where a band isn't parabolic.", "Values are capped at 50 mₑ. A heavier mass is only rough, and the interpolation's noise can make it far too light.", "In reality an actinide's 5f bands are much changed by spin–orbit coupling and by correlation, which are left out, so the figures for any edge that is made of them are only a rough guide.", "Coordinates of k are in the reciprocal axes of the conventional cell.", "The remaining notes are on the crystal's structure and ground state.", "Nearly all the compounds of Fr from which the hull is built are copies of like elements' compounds, so a missing competing phase is likelier than usual.", "Where empty 5f levels set the gap, that in r²SCAN+rVV10 can be far narrower than a hybrid functional's, and we haven't tested it against measurement.", "With spin–orbit coupling a gap in r²SCAN+rVV10 is usually too narrow, so it needn't be nearer the real one than the gap without."], "caution": "Some of these results are doubtful; see the notes after them.", "values": {"electron_mass_mₑ": "over 50", "electron_masses_by_direction_mₑ": {"at 8° from c": "over 50", "at 8° from the normal to the bc plane": "over 50", "along b": "over 50"}, "electron_density_of_states_mass_mₑ": 33, "effective_density_of_conduction_states_at_300_K_per_cm3": 4.7e+21, "conduction_bottom_at": "zone-boundary point k = (0, 1, 0.5)", "distance_to_the_next_conduction_band_eV": 0.9, "hole_mass_mₑ": 2.0, "hole_masses_by_direction_mₑ": {"along [101]": 1.5, "along b": 1.8, "at 3° from [10−1]": 3.2}, "hole_density_of_states_mass_mₑ": 4.0, "effective_density_of_valence_states_at_300_K_per_cm3": 2e+20, "valence_top_at": "zone-boundary point k = (0.5, 0.5, −0.5)", "distance_to_the_next_valence_band_eV": 0.02}, "structure": {"cell": {"a": 7.2, "b": 12.464, "c": 6.943, "beta": 109.47}, "sites": [["Fr", "2a", 0, 0, 0], ["Fr", "4g", 0, 0.3329, 0], ["Fr", "4h", 0, 0.1665, 0.5], ["Np", "2d", 0, 0.5, 0.5], ["O", "4i", 0.3337, 0, 0.6896], ["O", "8j", 0.1744, 0.3861, 0.6781]], "relaxed_in": "r²SCAN+rVV10", "starting_structure": "a guess, made by putting other elements into another crystal's structure, with its cell estimated from like compounds, by learned potentials and a fit to DFT's volumes"}, "ground_state": {"method": "r²SCAN+rVV10", "program": "dft", "energy_above_hull_meV_per_atom": 0, "magnetic_order": "none"}, "notes_on_the_results": {"notes": ["The conduction band comes within 0.02 eV of its bottom at the zone-boundary point k = (0.5, 0.5, −0.5) too.", "Electrons, whose edge lies at the zone-boundary point k = (0, 1, 0.5): 320 mₑ at 8° from c, 1300 at 8° from the normal to the bc plane and 2300 along b, with a harmonic mean of 690. Their band comes within 0.02 eV of that edge at the zone-boundary point k = (0.5, 0.5, −0.5), where the gap counts as direct. Their density-of-states mass, with all bands and valleys, is 33.0 mₑ. At the edge's own wavevector, the next band lies 0.97 eV higher. Among the states within 0.1 eV of the edge, that vertical distance falls to about 0.90 eV.", "The gap of these bands, 1.50 eV, is well under HSE06's with spin–orbit coupling, 2.81, so their edges may be other states than the real ones, or have other shapes."], "on_the_method": {"known_error": "We have no test on bands as narrow as its electrons', whose masses depend strongly on the functional, and whose real carriers often hop as small polarons."}}, "run_times": {"this_property": ["r²SCAN+rVV10 single point with band energies, 5 runs (12 atoms, 36 k-points): from 16 s (bands at 262 k-points) to 47 s (bands at 296 k-points) on 16 vCPUs, summing to 2.0 min.", "BoltzTraP2, band interpolation and Boltzmann transport (12 atoms, 6 bands, 581 irreducible k-points): 6 s on 4 vCPUs (Intel Xeon).", "Together these used 32 vCPU-minutes."]}}